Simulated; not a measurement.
{"series": "Paramagnetic Be on a cation's site, where that cation's formal charge and the defect's charge add to +3, with S = 1/2", "what_changes": "the host or the site, and with them perhaps the atom that holds the spin", "about": "These values are gathered from the members' own records, and the series may have further members that aren't given here. A pair of members is compared in the methods that have both. The methods disagree on it if two put it in opposite orders, each by more than any stated margin, and it's otherwise too close to tell if one is within that margin. Signs are counted likewise. A percentage is null where the mean size is within the margin. Agreement between methods doesn't show that they're right.", "quantities": [{"quantity": "the isotropic hyperfine coupling of ⁹Be, in MHz", "methods_and_checks": ["These are calculated by DFT in VASP, in HSE06, a dielectric-dependent PBE0, r²SCAN and PBEsol, all at HSE06's static structure, with no spin–orbit coupling. Even in the hybrids, a small isotropic part can be off by tens of per cent or more for that reason, as each record's tests on radicals show. Each cell has one k-point. For the same spin density a coupling goes as 1/S. Against measured couplings, HSE06's median error in size was 7% for nuclei other than transition-metal guests' own, which passed our check, and 39% for those, which missed it: d³ and d⁵ ions were too small, and the d⁷ and d⁸ ions of Co, Ni and Cu too large."], "members": [{"member": "Be_Al(0) in wurtzite AlN", "HSE06": 1.3, "DD-PBE0": 1.26, "r²SCAN": 1.59, "PBEsol": -0.89}, {"member": "Be_Al(0) in α-Al₂O₃", "HSE06": 0.35, "DD-PBE0": 0.38, "r²SCAN": 0.28, "PBEsol": 0.21}, {"member": "Be_B(0) in bulk hexagonal BN", "HSE06": 3.96, "DD-PBE0": 4.03, "r²SCAN": 3.46, "PBEsol": 2.29}, {"member": "Be_Ga(0) in wurtzite GaN", "HSE06": 1.4, "DD-PBE0": 1.14, "r²SCAN": 1.66, "PBEsol": -0.16}, {"member": "Be_Ga(0) in β-Ga₂O₃", "note": "on site 1 of Ga's 2 kinds (4 O at a mean 1.84 Å in the crystal)", "HSE06": 2.07, "DD-PBE0": 2.03, "r²SCAN": 2.49, "PBEsol": 2.15}, {"member": "Be_Hf(-1) in monoclinic HfO₂", "note": "never the lowest charge", "HSE06": 0.14, "DD-PBE0": 0.14, "r²SCAN": 0.11, "PBEsol": 0.07}, {"member": "Be_In(0) in bixbyite In₂O₃", "note": "on site 2 of In's 2 kinds (6 O at a mean 2.19 Å in the crystal); perhaps not the lowest state", "HSE06": 0.47, "DD-PBE0": 0.46, "r²SCAN": 0.38, "PBEsol": 0.31}, {"member": "Be_Si(-1) in α-quartz SiO₂", "HSE06": 3.98, "DD-PBE0": 4.8, "r²SCAN": 4.01, "PBEsol": 2.92}, {"member": "Be_Zr(-1) in monoclinic ZrO₂", "note": "a small coupling of Zr is rough; never the lowest charge", "HSE06": 0.12, "DD-PBE0": 0.11, "r²SCAN": 0.1, "PBEsol": 0.07}], "agreement": {"margin": 1.0, "all methods": {"on_each_member's_sign": {"agree": 3, "disagree": 0, "too_close_to_tell": 6}, "on_each_pair's_order": {"agree": 16, "disagree": 2, "too_close_to_tell": 18}}, "DD-PBE0 against HSE06": {"on_each_member's_sign": {"agree": 5, "disagree": 0, "too_close_to_tell": 4}, "on_each_pair's_order": {"agree": 21, "disagree": 0, "too_close_to_tell": 15}, "mean_difference": 0.0622, "mean_absolute_difference_as_percent_of_the_mean_size": 9.3, "mean_absolute_difference_in_changes_between_members_as_percent_of_their_mean_size": 15.4}, "r²SCAN against HSE06": {"on_each_member's_sign": {"agree": 5, "disagree": 0, "too_close_to_tell": 4}, "on_each_pair's_order": {"agree": 22, "disagree": 0, "too_close_to_tell": 14}, "mean_difference": 0.0322, "mean_absolute_difference_as_percent_of_the_mean_size": 12.4, "mean_absolute_difference_in_changes_between_members_as_percent_of_their_mean_size": 17.7}, "PBEsol against HSE06": {"on_each_member's_sign": {"agree": 3, "disagree": 0, "too_close_to_tell": 6}, "on_each_pair's_order": {"agree": 16, "disagree": 0, "too_close_to_tell": 20}, "mean_difference": -0.758, "mean_absolute_difference_as_percent_of_the_mean_size": 50.6, "mean_absolute_difference_in_changes_between_members_as_percent_of_their_mean_size": 57.1}}}, {"quantity": "the net spin in the space that is nearer to the guest than to any other atom, in electrons", "methods_and_checks": ["These are calculated by DFT in VASP, in HSE06, a dielectric-dependent PBE0, r²SCAN and PBEsol, all at HSE06's static structure, with no spin–orbit coupling. Even in the hybrids, a small isotropic part can be off by tens of per cent or more for that reason, as each record's tests on radicals show. Each cell has one k-point. For the same spin density a coupling goes as 1/S. Against measured couplings, HSE06's median error in size was 7% for nuclei other than transition-metal guests' own, which passed our check, and 39% for those, which missed it: d³ and d⁵ ions were too small, and the d⁷ and d⁸ ions of Co, Ni and Cu too large."], "members": [{"member": "Be_Al(0) in wurtzite AlN", "HSE06": 0.007, "DD-PBE0": 0.007, "r²SCAN": 0.004, "PBEsol": 0.007}, {"member": "Be_Al(0) in α-Al₂O₃", "HSE06": -0.002, "DD-PBE0": -0.001, "r²SCAN": -0.002, "PBEsol": -0.001}, {"member": "Be_B(0) in bulk hexagonal BN", "HSE06": -0.009, "DD-PBE0": -0.009, "r²SCAN": -0.007, "PBEsol": -0.002}, {"member": "Be_Ga(0) in wurtzite GaN", "HSE06": 0.006, "DD-PBE0": 0.006, "r²SCAN": 0.002, "PBEsol": 0.004}, {"member": "Be_Ga(0) in β-Ga₂O₃", "note": "on site 1 of Ga's 2 kinds (4 O at a mean 1.84 Å in the crystal)", "HSE06": -0.006, "DD-PBE0": -0.006, "r²SCAN": -0.008, "PBEsol": -0.007}, {"member": "Be_Hf(-1) in monoclinic HfO₂", "note": "never the lowest charge", "HSE06": 0.0, "DD-PBE0": 0.0, "r²SCAN": 0.0, "PBEsol": 0.0}, {"member": "Be_In(0) in bixbyite In₂O₃", "note": "on site 2 of In's 2 kinds (6 O at a mean 2.19 Å in the crystal); perhaps not the lowest state", "HSE06": -0.003, "DD-PBE0": -0.003, "r²SCAN": -0.003, "PBEsol": -0.002}, {"member": "Be_Si(-1) in α-quartz SiO₂", "HSE06": -0.011, "DD-PBE0": -0.014, "r²SCAN": -0.011, "PBEsol": -0.007}, {"member": "Be_Zr(-1) in monoclinic ZrO₂", "note": "a small coupling of Zr is rough; never the lowest charge", "HSE06": 0.0, "DD-PBE0": 0.0, "r²SCAN": 0.0, "PBEsol": 0.0}], "agreement": {"margin": 0.02, "all methods": {"on_each_member's_sign": {"agree": 0, "disagree": 0, "too_close_to_tell": 9}, "on_each_pair's_order": {"agree": 0, "disagree": 0, "too_close_to_tell": 36}}, "DD-PBE0 against HSE06": {"on_each_member's_sign": {"agree": 0, "disagree": 0, "too_close_to_tell": 9}, "on_each_pair's_order": {"agree": 0, "disagree": 0, "too_close_to_tell": 36}, "mean_difference": -0.000222, "mean_absolute_difference_as_percent_of_the_mean_size": null, "mean_absolute_difference_in_changes_between_members_as_percent_of_their_mean_size": null}, "r²SCAN against HSE06": {"on_each_member's_sign": {"agree": 0, "disagree": 0, "too_close_to_tell": 9}, "on_each_pair's_order": {"agree": 0, "disagree": 0, "too_close_to_tell": 36}, "mean_difference": -0.000778, "mean_absolute_difference_as_percent_of_the_mean_size": null, "mean_absolute_difference_in_changes_between_members_as_percent_of_their_mean_size": null}, "PBEsol against HSE06": {"on_each_member's_sign": {"agree": 0, "disagree": 0, "too_close_to_tell": 9}, "on_each_pair's_order": {"agree": 0, "disagree": 0, "too_close_to_tell": 36}, "mean_difference": 0.00111, "mean_absolute_difference_as_percent_of_the_mean_size": null, "mean_absolute_difference_in_changes_between_members_as_percent_of_their_mean_size": null}}}]}